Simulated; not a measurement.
{"film": "amorphous In–Ga–Zn oxide (In:Ga:Zn = 4:1:1)", "defect": "one Cl in place of an O", "method": "Plane-wave PAW DFT in our DFT code, at the one k-point (¼, ¼, ¼) and at the film's own fixed lattice. r²SCAN found the structures, with the middle of a smooth cutoff at 330 eV in the searches and then at 540 eV. HSE06, DD-PBE0 and HISS are single points at those structures, at 510 eV. DD-PBE0 has 1/ε∞ = 0.257 of exact exchange, by the film's calculated ε∞, and HISS is a double range-separated hybrid. An even number of electrons was relaxed without spin, and then tested for a lower magnetic state in r²SCAN, but not in the hybrids. \"HSE06, relaxed\" is no single point, but has each structure converged again in HSE06. At each charge DFT relaxed starting structures about the site. Where a first round of those gave a form of the wanted sort, with an even number of electrons, a learned potential proposed more. The lowest form of that sort was taken, which needn't be the lowest in the cell. Where hops were searched, it then settled, step by step, into any lower minimum that it reaches with its charge kept, either over less than 0.2 eV or, if that minimum is no hop away, by a way no higher than its lowest hop. The film wasn't annealed about it. At +1 it's the ion Cl⁻ at the chosen O's site, or within 2.5 Å of it. At −1, r²SCAN searched for a form that traps two further electrons on metals, of which one lies within 4.2 Å of that site or of the ion. Where there is none, or the level (+1/−1) lies over the conduction edge, it's a shallow donor as far as this search shows, and any such trap is at most metastable. Its starts had the ion at or beside its site, so that form and level are for an ion that has had no time to diffuse away. Parting into a neutral vacancy and a distant ion is often lower, and is estimated apart, where both were calculated. That adds the vacancy's formation energy to that of the added ion that is its cell's lowest in r²SCAN, with no interaction or barrier. Charge 0 wasn't searched, since all three traps of one electron that we tested gave it to the band in a larger cell. A hop moves the defect by over 1.5 Å, or changes which anions are bonded to each other. It keeps its charge all the way, and in r²SCAN has a barrier back of at least 0.15 eV. Ways on which the charge leaves for a band weren't aimed at, and don't count. A move of under 2.5 Å counts only if the ion both loses a metal and gains one. Changing places with an O was hardly searched. A hop may only cross the void that it's in, and leaving that can take several times as much, so the lowest doesn't show how mobile it is. Its hops were aimed at places between the film's atoms. Most leave its own site vacant, though an O may move in. Those by way of a second vacancy, which may be far lower, weren't searched. A hop's barrier is r²SCAN's highest saddle over the start, with no zero-point energy or correction for images. Where it has several, those within 0.1 eV of that one were tested too, and some lower ones, as where its prefactor is large. Its rate adds the waiting time over any of them that lengthens the wait by a quarter or more in some method. An untested one may still be the slowest. A rate is along that one way, and counts no time in any minimum but the start. A hop's end may fall further. A single hop may be undone, so these aren't the activation energies of diffusion. Rates are from harmonic transition-state theory with quantum modes and no thermal expansion, times Skodje and Truhlar's tunnelling factor for a parabolic barrier. A prefactor is one saddle's rate divided by exp(−barrier/kT), so it includes the zero-point energy, which the barrier leaves out. Every method's rate has r²SCAN's prefactor, in which any other mode within 15 cm⁻¹ of zero counts as 15. A hop is a site's lowest of its sort in r²SCAN, even where the defect would sooner ionise. A site has no value where none of that sort was converged, and may have none where its search suggests a lower one, so those that have one needn't be typical. Nor has it one in a method in which the hop is shallow, with a filled level at its start or a counted saddle over the conduction edge or within 0.3 eV of it. Of a site's hops that end with the same sort of bonds among anions, only the lowest counts, and none does where a lower way was left unjoined. Two sites that lead to one form and hop count once. Each quantity is over the sites that have it in all the methods shown, if there are at least four, and a method that lacks over a fifth of its sites isn't shown. Any groups are by the metals about the defect's anion at the start.", "film's_making": "The film is modelled by 7 cubic, periodic and stoichiometric cells of 174 atoms, with no surface and no hydrogen of their own. A learned potential cooled each from a melt, at 10 K/ps from 1,900 to 700 K, at no pressure. 1 more of this film's cells was dropped for beginning to crystallise. r²SCAN relaxed the cells to zero pressure, though a cube keeps a shear stress of about 1 GPa, and aged them: it put a vacancy (neutral, and +2) or a proton at each O, or a hydride beside each metal atom, relaxed, undid that and relaxed again, and kept any form that was over 0.04 eV lower with no O–O or metal–metal bond. A wider search can still find lower ones. A sputtered or ALD film isn't made so, and its structure may differ.", "known_errors": {"hops": "At 14 sites of seven such defects in two compositions, r²SCAN's search was repeated with about twice the starts and paths. Two, of F and Cl in an O's place, found lower starts and hadn't ended. Of the others' 14 lowest barriers, eight stayed within 0.05 eV, and six fell, by 3 to 23%, so a lower hop is often missed. Converged again in cells four times as large, in r²SCAN at the lower cutoff, 13 barriers moved by 0.06 eV (root mean square; 4% of their mean), and one of them by about 20%. Another, which moves 26 atoms, didn't converge there. At the same structures, 94 r²SCAN barriers, none of them O₂'s, differed in VASP by 0.05 eV (root mean square; 4% of their mean), and the oxide ion's by 9%. Against the RPA at the same structures, 131 barriers of F, Cl, N₂ and the oxide ion differed by 8% in r²SCAN, 4% in HSE06, 5% in DD-PBE0 and 14% in HISS (root mean squares, over their mean of 1.3 eV). These defects' prefactors weren't tested, and nor was the harmonic approximation."}, "lab_check": {"hops": "We know of no measured barrier or rate that is surely this defect's, so these values are unchecked."}, "density_g/cm³": 6.37, "sites": "7 in 7 cells, each an O that was chosen at random, apart from its cell's others", "sites_at_which_a_hop_was_found,_by_charge": {"+1": 6}, "the barrier of the lowest hop found at charge +1 (Cl moves to another place), in eV": {"sites": 4, "mean": {"r²SCAN": 0.93, "HSE06": 0.93, "DD-PBE0": 0.93, "HISS": 0.98, "HSE06, relaxed": 0.93}, "standard_deviation": {"r²SCAN": 0.67, "HSE06": 0.68, "DD-PBE0": 0.68, "HISS": 0.67, "HSE06, relaxed": 0.67}, "least": {"r²SCAN": 0.38, "HSE06": 0.37, "DD-PBE0": 0.37, "HISS": 0.37, "HSE06, relaxed": 0.38}, "most": {"r²SCAN": 1.86, "HSE06": 1.87, "DD-PBE0": 1.88, "HISS": 1.9, "HSE06, relaxed": 1.86}, "note": "Those that have it needn't be typical."}, "log10 of the rate per second of the lowest hop found at charge +1 (Cl moves to another place), at 100 °C": {"sites": 4, "mean": {"r²SCAN": 0.6, "HSE06": 0.5, "DD-PBE0": 0.5, "HISS": -0.2, "HSE06, relaxed": 0.6}, "standard_deviation": {"r²SCAN": 8.5, "HSE06": 8.6, "DD-PBE0": 8.5, "HISS": 8.5, "HSE06, relaxed": 8.4}}, "log10 of the rate per second of the lowest hop found at charge +1 (Cl moves to another place), at 250 °C": {"sites": 4, "mean": {"r²SCAN": 4.2, "HSE06": 4.1, "DD-PBE0": 4.1, "HISS": 3.6, "HSE06, relaxed": 4.2}, "standard_deviation": {"r²SCAN": 5.9, "HSE06": 5.9, "DD-PBE0": 5.9, "HISS": 5.9, "HSE06, relaxed": 5.8}}, "log10 of the rate per second of the lowest hop found at charge +1 (Cl moves to another place), at 400 °C": {"sites": 4, "mean": {"r²SCAN": 6.1, "HSE06": 6.1, "DD-PBE0": 6.1, "HISS": 5.7, "HSE06, relaxed": 6.1}, "standard_deviation": {"r²SCAN": 4.4, "HSE06": 4.5, "DD-PBE0": 4.4, "HISS": 4.5, "HSE06, relaxed": 4.4}}}